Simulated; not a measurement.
{"series": "Adsorption of the chlorosilanes on θ-TaN(0001), with a full layer of NH in the places of the next N", "what_changes": "the number of Cl", "about": "These values are gathered from the members' own records, and the series may have further members that aren't given here. A pair of members is compared in the methods that have both. The methods disagree on it if two put it in opposite orders, each by more than any stated margin, and it's otherwise too close to tell if one is within that margin. Signs are counted likewise. A percentage is null where the mean size is within the margin. Agreement between methods doesn't show that they're right.", "quantities": [{"quantity": "adsorption energy, in eV", "methods_and_checks": ["Plane-wave PAW DFT, with one adsorbate in a periodic slab's cell. A learned potential proposed the poses, r²SCAN+rVV10 relaxed the best, and the other functionals took its lowest structure, which they relaxed again on metals and left as it was elsewhere, so another form may be lower in them. Each value is for the lowest structure found in which the adsorbate stays whole, counted from the clean slab and the free adsorbate, and is negative for binding. A member that reacted in every start, or in effect in its lowest structure, is missing. Reactions weren't searched for and no barrier was calculated, so a member with no remark on a lower product may be only metastable too. Members can also differ in their cell, as each one's coverage shows, and unlike surfaces in their slab's thickness and in how fully they're ended."], "members": [{"member": "SiH4", "note": "1.1 per nm²; no bond to the surface; its class is unchecked against measurements", "r²SCAN+rVV10": -0.22, "rev-vdW-DF2": -0.2, "vdW-DF2": -0.22}, {"member": "SiH2Cl2", "note": "1.1 per nm²; no bond to the surface; its class is unchecked against measurements", "r²SCAN+rVV10": -0.36, "rev-vdW-DF2": -0.32, "vdW-DF2": -0.34}, {"member": "SiHCl3", "note": "1.1 per nm²; no bond to the surface; its class is unchecked against measurements", "r²SCAN+rVV10": -0.4, "rev-vdW-DF2": -0.34, "vdW-DF2": -0.39}, {"member": "SiCl4", "note": "1.1 per nm²; no bond to the surface; its class is unchecked against measurements", "r²SCAN+rVV10": -0.42, "rev-vdW-DF2": -0.36, "vdW-DF2": -0.4}], "agreement": {"margin": 0.05, "all methods": {"on_each_member's_sign": {"agree": 4, "disagree": 0}, "on_each_pair's_order": {"agree": 3, "disagree": 0, "too_close_to_tell": 3}}, "rev-vdW-DF2 against r²SCAN+rVV10": {"on_each_member's_sign": {"agree": 4, "disagree": 0}, "on_each_pair's_order": {"agree": 3, "disagree": 0, "too_close_to_tell": 3}, "mean_difference": 0.045, "mean_absolute_difference_as_percent_of_the_mean_size": 12.9, "mean_absolute_difference_in_changes_between_members_as_percent_of_their_mean_size": 21.9}, "vdW-DF2 against r²SCAN+rVV10": {"on_each_member's_sign": {"agree": 4, "disagree": 0}, "on_each_pair's_order": {"agree": 4, "disagree": 0, "too_close_to_tell": 2}, "mean_difference": 0.0125, "mean_absolute_difference_as_percent_of_the_mean_size": 3.6, "mean_absolute_difference_in_changes_between_members_as_percent_of_their_mean_size": 10.9}}}]}